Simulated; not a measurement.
{"material": "I-42m Cu₂HgSiTe₄(001) on P-4m2 CdZnTe₂(001) [zincblende (100)]", "family": "junctions of semiconductors and insulators", "design": {"substrate": "CdZnTe2", "film": "Cu2HgSiTe4", "fit": 1}, "method": "One abrupt interface between two stoichiometric slabs in vacuum, at 0 K, with the film strained to the substrate. Indices are on the axes of each space group's standard setting. Each crystal was relaxed beforehand in r²SCAN+rVV10 in VASP. The learned potential PET-MAD ranked its faces and endings, and with D3 chose the arrangement, and but for magnetic metals and some other magnets set the film's thinning and inner displacements and each slab's far face, which DFT holds as they are. r²SCAN+rVV10 in our DFT code (PAW, 480 eV, dipole correction) relaxed up to 6 Å on each side of the interface, and the same atoms of each slab alone, for up to three pairs of endings. The values are those of the pair with the highest work of separation less the cost of its two cuts, which is the potential's less what the bare slabs gain in DFT. Band edges are those of the unstrained bulk crystals in HSE06, plus any spin–orbit shift from r²SCAN in VASP, lined up by the atoms' potentials in each slab's middle, and followed to the interface along any field there.", "check_against_measurements": {"summary": "The valence offsets were compared with published measurements on 103 pairs, whatever face was measured, and the conduction offsets on 40, many of them derived from measured gaps. They were 0.91 and 0.93 eV off (root mean square). Half of the valence offsets were within 0.38 eV, but 19 missed by over 1 eV, and the worst by 3.9 eV. Sorted afterwards, those with a face that is said to be made neutral by a partly filled plane, or with a warning of a field, did no better than predicting no change, and those with a gap of over 6 eV were about 1.2 eV off. The work and the dipole are unchecked. About a fifth of the library was added after this comparison: most of its magnets, ordered alloys and semimetals, every crystal of over 24 atoms, and those with Pr, Nd or a noble gas.", "properties": {"valence offset": {"bar": "missed, with a mean error in a change of 0.92 eV, against a bar of 0.35 and 1.76 for predicting no change", "least_change_taken_as_resolved": "0.95 eV"}, "conduction offset": {"bar": "missed, with a mean error in a change of 0.70 eV, against a bar of 0.35 and 1.42 for predicting no change", "least_change_taken_as_resolved": "0.95 eV"}}}, "warnings": ["Spin–orbit coupling may close or invert Cu₂HgSiTe₄'s gap, which these edges don't allow for, so they may be out by a few tenths of an eV.", "Under this face, CdZnTe₂'s ordered cell has planes with unlike shares of Cd and Zn, where a random alloy's are alike. So its bare levels and the values belong to this ordering and ending, and needn't be the alloy's.", "CdZnTe₂ is a small ordered cell, which stands for a crystal whose mixed atoms are usually disordered. Its gap and band edges may differ from a random one's by a few tenths of an eV.", "Nothing tests how far the two crystals would react in time, or whether this interface could be grown. Other faces, endings or oxygen contents can give very different values."], "caution": "Some of these results are doubtful; see the notes after them.", "substrate": {"formula": "CdZnTe2", "space_group": "P-4m2", "lattice_lengths_A": [4.431, 4.431, 6.381], "face": "(001)", "cells_in_the_ending": 2, "outer_planes_before_relaxing": "Zn, Te₂ at 1.5 Å", "on_the_relaxed_bare_face": "each element's outermost atom lies at a depth of 0.0 Å for Te, 0.0 Å for Zn and 1.8 Å for Cd", "hse06_gap_eV": 1.53, "r2scan_rvv10_gap_without_spin_orbit_coupling_eV": 1.36, "spin_orbit_coupling_included": true, "bare_ionisation_energy_eV": 5.2, "bare_electron_affinity_eV": 3.67}, "film": {"formula": "Cu2HgSiTe4", "space_group": "I-42m", "lattice_lengths_A": [6.121, 6.121, 11.793], "face": "(001)", "cells_in_the_ending": 1, "outer_planes_before_relaxing": "Cu, Te₂ at 1.4 Å, HgSi at 2.9 Å (the cut goes through a plane of Cu₂, and leaves it partly filled, with Cu)", "on_the_relaxed_bare_face": "each element's outermost atom lies at a depth of 0.0 Å for Cu, 0.0 Å for Te, 1.6 Å for Hg and 1.7 Å for Si", "note": "The lattice lengths are the unstrained crystal's, and the bare levels the strained film's.", "hse06_gap_eV": 0.69, "r2scan_rvv10_gap_without_spin_orbit_coupling_eV": 0.3, "spin_orbit_coupling_included": true, "bare_ionisation_energy_eV": 4.83, "bare_electron_affinity_eV": 4.14}, "fit": "1 cell of Cu₂HgSiTe₄(001) on 2 of CdZnTe₂(001), with [100] along [110], in 39.3 Å² and 64 atoms; the film is strained by +2.4% and +2.4% in the plane and −3.2% along its normal", "values": {"valence_offset_eV": -0.16, "conduction_offset_eV": -0.99, "work_of_separation_J_per_m2": 0.81, "shortest_distance_across_A": 2.57, "interface_dipole_eV": -0.53, "alignment": "staggered (type II), with the lower conduction edge in Cu₂HgSiTe₄ and the higher valence edge in CdZnTe₂"}, "standard_errors": {}, "definitions": {"valence_offset_eV": "The film's valence edge less the substrate's.", "conduction_offset_eV": "The film's conduction edge less the substrate's.", "work_of_separation_J_per_m2": "The energy to part the interface into two relaxed slabs, with the film still strained.", "shortest_distance_across_A": "The shortest distance between an atom of the substrate and one of the film.", "interface_dipole_eV": "How far joining raises the film's levels against the substrate's, from where a common vacuum level puts them."}, "search": ["the learned potential PET-MAD, with D3's dispersion, relaxed 32 placings, and has a work of separation of 0.83 J/m² for this one", "CdZnTe₂(001) is made neutral by a partly filled outer plane, and ends, before relaxing and in 2 cells of its face, in Zn, Te₂ at 1.5 Å", "Cu₂HgSiTe₄ ends, before relaxing and in one cell of its face, in Cu, Te₂ at 1.4 Å, HgSi at 2.9 Å (the cut goes through a plane of Cu₂, and leaves it partly filled, with Cu)", "CdZnTe₂'s indices are on its ordered cell's axes, and its (001) is the (100) face of its parent zincblende"], "other_endings": [], "bonding": "shortest distance across 2.57 Å (Cu–Te, the film's atom first); contacts within 1.17 times their covalent radii and 0.7 Å of both atoms' shortest: Cu–Te 5.1 per nm² at 2.57 Å, Te–Zn 5.1 per nm² at 2.72 Å", "structure": {"cell_A": [[4.431, 4.431, 0.0], [-4.431, 4.431, 0.0], [0.0, 0.0, 60.48]], "symbols": "Zn Te Te Cd Cd Te Te Zn Zn Te Te Cd Cd Te Te Zn Zn Te Te Cd Cd Te Te Zn Zn Te Te Cd Cd Te Te Zn Cu Te Te Hg Si Te Te Cu Cu Te Te Hg Si Te Te Cu Cu Te Te Hg Si Te Te Cu Cu Te Te Hg Si Te Te Cu", "substrate_atoms": 32, "positions_from_the_learned_potential_A": [[2.22, 2.22, 7.41], [2.22, 4.67, 7.42], [-2.21, 4.21, 7.42], [-4.42, 4.43, 9.2], [0.01, 4.43, 9.2], [-0.01, 6.64, 10.94], [0.01, 2.21, 10.94], [2.22, 2.22, 12.39], [2.22, 6.65, 12.39], [2.22, 4.43, 13.85], [-2.22, 4.43, 13.85], [0.0, 0.0, 15.58], [0.0, 4.43, 15.58], [0.0, 6.65, 17.31], [0.0, 2.22, 17.31], [2.22, 2.22, 18.77], [2.22, 6.65, 18.77], [2.22, 4.43, 20.24], [-2.22, 4.43, 20.24], [0.0, 0.0, 21.96], [0.0, 4.43, 21.96], [0.0, 6.65, 23.69], [0.0, 2.22, 23.69], [2.22, 2.22, 25.15], [2.22, 6.65, 25.15], [2.18, 4.43, 26.61], [-2.18, 4.43, 26.6], [0.0, 8.85, 28.25], [0.0, 4.43, 28.41], [-0.06, 6.71, 30.05], [0.05, 2.14, 30.05], [2.21, 6.65, 31.32], [2.22, 6.64, 53.06], [-0.19, 6.9, 53.06], [0.2, 1.93, 53.07], [-0.01, 4.41, 51.6], [-0.01, 8.85, 51.44], [2.38, 4.43, 49.91], [-2.39, 4.41, 49.91], [2.21, 2.21, 48.62], [2.21, 6.64, 48.62], [-0.0, 2.39, 47.33], [-0.01, 6.44, 47.33], [0.0, 8.84, 45.77], [-0.0, 4.42, 45.77], [-2.02, 4.42, 44.21], [2.02, 4.43, 44.21], [2.21, 6.64, 42.92], [2.21, 2.21, 42.91], [-0.0, 6.82, 41.62], [-0.01, 2.01, 41.62], [0.0, 4.41, 40.06], [-0.0, 8.85, 40.06], [2.41, 4.42, 38.5], [-2.41, 4.43, 38.51], [2.21, 2.21, 37.21], [2.21, 6.64, 37.21], [-0.01, 2.43, 35.91], [-0.01, 6.42, 35.91], [4.42, 4.42, 34.43], [-0.0, 4.43, 34.32], [-2.08, 4.46, 32.82], [2.06, 4.39, 32.81], [2.21, 2.21, 31.44]], "relaxed_positions_A": [[2.22, 2.22, 7.41], [2.22, 4.67, 7.42], [-2.21, 4.21, 7.42], [-4.42, 4.43, 9.2], [0.01, 4.43, 9.2], [-0.01, 6.64, 10.94], [0.01, 2.21, 10.94], [2.22, 2.22, 12.39], [2.22, 6.65, 12.39], [2.22, 4.43, 13.85], [-2.22, 4.43, 13.85], [0.0, 0.0, 15.58], [0.0, 4.43, 15.58], [0.0, 6.65, 17.31], [0.0, 2.22, 17.31], [2.22, 2.22, 18.77], [2.22, 6.65, 18.77], [2.22, 4.43, 20.24], [-2.22, 4.43, 20.24], [0.0, 0.0, 21.96], [0.0, 4.43, 21.96], [0.0, 6.65, 23.69], [0.0, 2.22, 23.69], [2.22, 2.22, 25.15], [2.22, 6.65, 25.15], [2.18, 4.43, 26.61], [-2.18, 4.43, 26.61], [0.0, 8.86, 28.25], [0.0, 4.43, 28.41], [-0.06, 6.71, 30.05], [0.05, 2.14, 30.05], [2.21, 6.64, 31.31], [2.22, 6.65, 53.06], [-0.19, 6.91, 53.07], [0.2, 1.94, 53.07], [-0.01, 4.42, 51.6], [-0.01, 8.85, 51.44], [2.38, 4.44, 49.92], [-2.39, 4.42, 49.92], [2.21, 2.21, 48.63], [2.21, 6.64, 48.63], [-0.0, 2.4, 47.33], [-0.01, 6.44, 47.34], [0.0, 8.85, 45.77], [-0.0, 4.42, 45.77], [-2.02, 4.42, 44.21], [2.02, 4.43, 44.22], [2.21, 6.64, 42.92], [2.21, 2.21, 42.92], [-0.0, 6.83, 41.62], [-0.01, 2.01, 41.63], [0.0, 4.42, 40.07], [-0.0, 8.85, 40.07], [2.41, 4.42, 38.5], [-2.41, 4.43, 38.51], [2.21, 2.21, 37.21], [2.21, 6.64, 37.21], [-0.0, 2.42, 35.92], [-0.01, 6.43, 35.92], [4.42, 4.42, 34.42], [-0.0, 4.43, 34.33], [-2.08, 4.47, 32.82], [2.07, 4.39, 32.82], [2.21, 2.21, 31.44]], "largest_force_eV_per_A": 0.018}, "notes_on_the_results": {"known_limit": "Our DFT code often warns that a k-mesh, which is shifted off Γ, lacks the crystal's symmetry. For 107 bulk crystals with that warning, the HSE06 gaps were within 0.1 eV of VASP's. Its effect on the slabs is untested. ", "warnings": ["CdZnTe₂'s bare levels, and so the dipole, are those of its partly filled plane, and may be far from a real surface's. So may the line-up, where the crystals hardly bond.", "Cu₂HgSiTe₄'s bare levels, and so the dipole, are those of its partly filled plane, and may be far from a real surface's. So may the line-up, where the crystals hardly bond.", "Alone, the slab of CdZnTe₂ has rearranged, moving an atom of Zn by 1.4 Å. Its bare levels are that slab's, and the work is measured against it.", "Alone, the slab of Cu₂HgSiTe₄ has rearranged, moving an atom of Cu by 1.2 Å. Its bare levels are that slab's, and the work is measured against it."]}, "run_times": ["structure search with the learned potential PET-MAD and D3 (64 atoms): 76 s on 16 vCPUs (AMD EPYC).", "r²SCAN+rVV10 potentials and edges of a bulk crystal in our DFT code, 2 runs (4 to 8 atoms): 5 to 10 s each on 16 vCPUs (AMD EPYC).", "HSE06 band edges of a bulk crystal in our DFT code, 2 runs (4 to 8 atoms): 8 to 24 s each on 16 vCPUs (AMD EPYC).", "r²SCAN+rVV10 relaxation of a slab in our DFT code, 3 runs (32 to 64 atoms): 44 to 357 s each on 16 vCPUs (AMD EPYC, Intel Xeon).", "r²SCAN+rVV10 single point of a slab in our DFT code, 3 runs (32 to 64 atoms): 31 to 275 s each on 16 vCPUs (AMD EPYC, Intel Xeon)."]}